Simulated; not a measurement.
{"film": "amorphous SnO₂", "defect": "an oxygen vacancy", "series": "Oxygen vacancies in amorphous SnO₂, from site to site", "method": "Plane-wave PAW DFT in our DFT code, at the one k-point (¼, ¼, ¼) and at the film's own fixed lattice. r²SCAN found the structures, with the middle of a smooth cutoff at 330 eV in the searches and then at 540 eV. HSE06, DD-PBE0 and HISS are single points at those structures, at 510 eV. DD-PBE0 has 1/ε∞ = 0.259 of exact exchange, by the film's calculated ε∞, and HISS is a double range-separated hybrid. An even number of electrons was relaxed without spin, and then tested for a lower magnetic state in r²SCAN, but in the hybrids only at saddles with a narrow gap. \"HSE06, relaxed\" is no single point, but has each structure converged again in HSE06. At each charge DFT relaxed starting structures about the site, and for a full shell that stayed there a learned potential proposed more. The lowest form at the site was taken, which needn't be the lowest in the cell. Where hops were searched, it then settled, step by step, into any lower minimum that it reaches with its electrons kept, either over less than 0.2 eV or, if that minimum is no hop away, by a way no higher than its lowest hop. Values are for the settled form unless they say otherwise. A vacancy lies at that O site of the perfect film which is left over when all O are matched to those by the least movement, so it can move while trapped electrons stay on some of the same metals. An ionised one often settles at another site, and its main level then includes that move. Annealing, which wasn't done, would let an ionised one find lower sites and the glass close up further about it, and so raise its levels. Where no other start held two electrons, some moved metals or an O by 1 to 3 Å to make room for them, and how fast such a form arises is unknown. A hop moves an O or H by over 1.5 Å to another site, or changes what an H is bonded to. It keeps any trapped electrons at every minimum and saddle on its way, and in r²SCAN has a barrier back of at least 0.15 eV. Its barrier is r²SCAN's highest saddle over the start, with no zero-point energy or correction for images. Where it has several, those within 0.1 eV of that one were tested too, and some lower ones, as where its prefactor is large. Its rate adds the waiting time over any of them that lengthens the wait by a quarter or more in some method. An untested one may still be the slowest. A rate is along that one way, and counts no time in any minimum but the start. A hop's end may fall further. A single hop may be undone, so these aren't the activation energies of diffusion. Climbing-image nudged elastic bands (NEBs) ran towards the likeliest neighbouring minima. A saddle was sought at each hump, and any that converged was relaxed down both sides, until saddles, or NEBs with no hump, joined the two ends, or a few rounds had run. The lowest hops found are given, with each sort of end in turn. Rates are from harmonic transition-state theory with quantum modes and no thermal expansion, times Skodje and Truhlar's tunnelling factor for a parabolic barrier. A prefactor is one saddle's rate divided by exp(−barrier/kT), so it includes the zero-point energy, which the barrier leaves out. Every method's rate has r²SCAN's prefactor, in which any other mode within 15 cm⁻¹ of zero counts as 15. The modes are the whole cell's, at the lower cutoff. Structures and charges are r²SCAN's. A metal counts as bonded to O and to H within 2.6 and 2.35 Å for Sn. A bond to O is broken or made if it passes that by 0.15 Å on both sides. Coordinates are in Å from the O, the vacant site, the H or the middle of two H.", "film's_making": "The film is modelled by 6 cubic and periodic cells of 156 atoms, with no surface and no hydrogen of their own. They're fully oxidised (Sn at +4), so no cation dopes them, and they have no carriers. A learned potential cooled each from a melt, at 30 K/ps from 1,900 to 700 K, at no pressure. r²SCAN relaxed the cells to zero pressure, though a cube keeps a shear stress, mostly of 1 to 2 GPa, and aged them: it put a vacancy (neutral, and +2) or a proton at each O, or a hydride beside each metal atom, relaxed, undid that and relaxed again, and kept forms that were over 0.04 eV lower with no O–O or metal–metal bond. A wider search can still find lower ones. A sputtered or ALD film isn't made so, and its structure may differ.", "known_errors": "A random sample of defects was repeated, across some tens of amorphous oxides of In or Sn with various other cations. At the same structures, 55 r²SCAN barriers differed in VASP by 0.04 eV (root mean square; 5% of their mean). Against the RPA at the same structures, 227 barriers differed by 14% of their mean in r²SCAN, 8% in HSE06, 7% in DD-PBE0 and 18% in HISS (root mean squares). On average r²SCAN's were 7% lower, and HISS's 7% higher. The following tests are of the same methods in amorphous In–Ga–Zn oxides, and not in this film. At 34 sites r²SCAN's search was repeated with twice the effort and another seed. Of their 50 lowest barriers, 37 stayed within 0.05 eV. The rest moved by a median of 24%, and three several-fold, mostly as the defect began in another form. At the full cutoff and with opposite finite differences, 12 hops' r²SCAN prefactors moved by 0.08 of a decade (root mean square; 20%), but the harmonic approximation itself wasn't tested. Converged again in cells eight times as large, in r²SCAN at the lower cutoff, 61 barriers moved by 0.10 eV (root mean square; 12% of their mean), and most where the defect rearranges the film widely. Nine more had saddles whose filled level lay over r²SCAN's conduction edge or within 0.3 eV of it, and at least four of those ionised. Even with their electrons kept at the defect, the nine fell by 25% on average (17% in HSE06 at those structures), and two by over 75%. ", "lab_check": "Nothing that this method gives for defects in this film has been checked against measurements. Against six measured amorphous oxides with Sn or Mg, HSE06's gaps were on average 31% too narrow, and HISS's and DD-PBE0's 12 and 15% off (root mean squares). What follows is of the same method in oxides of In, Ga and Zn alone. We found no measured barrier or rate that is known to be this defect's, so these values are unchecked. Models of films' anneals and transistors' drift that were built on like calculations have missed their tests against measurements.", "cell": {"atoms": "Sn52 O104", "side_Å": 12.75, "film's_density_g/cm³": 6.41}, "site": "cell 6, site 119 (Sn3), an O that was chosen at random, apart from its cell's others, but its defect then led to a lower form of the cell, in which it needn't be a typical one", "charges": [{"charge": "+2", "start": {"vacant_O_site_in_the_perfect_film,_which_isn't_the_chosen_one": {"its_metals_(and_how_many_O_each_has)": "Sn at 2.00 Å (6 O), Sn at 2.03 Å (6 O), Sn at 2.17 Å (6 O)", "Bader_charge_e": -1.3, "electron's_potential_energy_over_the_mean_at_O_eV": 0.16}}, "search": "41 relaxations at neighbouring places, 60 NEBs and 67 saddles", "hops": [{"hop": "the vacancy moves", "saddles_on_the_way": 2, "film's_change": {"furthest_move": "O by 1.81 Å", "move_over_0.5_Å": "3 O and 1 Sn", "bonds_broken": "3 Sn–O", "bonds_made": "4 Sn–O"}, "saddle": {"its_unstable_mode_moves_most": "O", "moving_O's_metals": "Sn at 1.91 Å (5 O), Sn at 1.94 Å (6 O)", "atoms_within_3.5_Å_of_the_moving_O_xyz": "O 0.00 0.00 0.00; Sn 0.52 -0.69 1.70; Sn -0.81 1.38 -1.10; O 1.63 -1.95 0.56; O -1.68 1.93 0.85; O 1.93 -0.78 -1.81; O -0.58 0.07 -2.75; O 2.49 1.63 0.77; O -0.79 -2.56 -1.57; O -2.83 0.69 -1.13; Sn 2.91 0.67 -0.94; O 0.40 3.09 -0.78; Sn 1.22 -2.68 -1.33; O -0.08 0.51 3.23; O -2.79 -1.66 0.89; Sn -3.25 0.60 0.83; O -0.02 -2.47 2.46", "imaginary_wavenumber_cm⁻¹": 88}, "end": {"metals_about_the_emptied_site": "Sn3"}, "end_over_the_start_eV": {"r²SCAN": 0.1, "HSE06": 0.2, "DD-PBE0": 0.21, "HISS": 0.3, "HSE06, relaxed": 0.18}, "barrier_eV": {"r²SCAN": 0.26, "HSE06": 0.29, "DD-PBE0": 0.3, "HISS": 0.34, "HSE06, relaxed": 0.29}, "barrier's_range_across_methods": {"eV": 0.07, "percent_of_their_mean": 24}, "zero-point_change_eV": -0.02, "rates": {"100 °C": {"prefactor_THz": 0.92, "log10_of_the_rate_per_second": {"r²SCAN": 8.4, "HSE06": 8.1, "DD-PBE0": 7.9, "HISS": 7.4, "HSE06, relaxed": 8.0}, "range_in_decades": 1.0}, "250 °C": {"prefactor_THz": 0.82, "log10_of_the_rate_per_second": {"r²SCAN": 9.4, "HSE06": 9.1, "DD-PBE0": 9.0, "HISS": 8.7, "HSE06, relaxed": 9.1}, "range_in_decades": 0.7}, "400 °C": {"prefactor_THz": 0.79, "log10_of_the_rate_per_second": {"r²SCAN": 9.9, "HSE06": 9.7, "DD-PBE0": 9.7, "HISS": 9.4, "HSE06, relaxed": 9.7}, "range_in_decades": 0.5}}, "notes": ["In HISS there is little or no barrier back, so the end wouldn't last."]}, {"hop": "the vacancy moves", "saddles_on_the_way": 1, "film's_change": {"furthest_move": "O by 2.41 Å", "move_over_0.5_Å": "7 O and 2 Sn", "bonds_broken": "3 Sn–O", "bonds_made": "6 Sn–O"}, "saddle": {"its_unstable_mode_moves_most": "O", "moving_O's_metals": "Sn at 2.03 Å (6 O), Sn at 2.14 Å (6 O), Sn at 2.40 Å (6 O)", "atoms_within_3.5_Å_of_the_moving_O_xyz": "O 0.00 0.00 0.00; Sn -1.76 -0.52 -0.87; Sn 1.83 -0.88 -0.66; Sn 1.00 1.85 1.15; O 2.13 0.10 1.11; O 1.22 -0.06 -2.47; O -2.59 0.42 1.03; O -0.26 1.30 2.63; O -2.14 -2.12 0.57; O 1.01 -2.46 -1.54; Sn -0.60 -2.44 1.81; O -2.33 1.04 -1.96; O -1.47 -1.79 -2.34; O 0.39 2.97 -1.75", "imaginary_wavenumber_cm⁻¹": 95}, "end": {"metals_about_the_emptied_site": "Sn3"}, "end_over_the_start_eV": {"r²SCAN": -0.69, "HSE06": -0.53, "DD-PBE0": -0.52, "HISS": -0.39, "HSE06, relaxed": -0.51}, "barrier_eV": {"r²SCAN": 0.36, "HSE06": 0.51, "DD-PBE0": 0.53, "HISS": 0.7, "HSE06, relaxed": 0.53}, "barrier's_range_across_methods": {"eV": 0.34, "percent_of_their_mean": 65}, "zero-point_change_eV": -0.04, "rates": {"100 °C": {"prefactor_THz": 4.9, "log10_of_the_rate_per_second": {"r²SCAN": 7.8, "HSE06": 5.8, "DD-PBE0": 5.6, "HISS": 3.2, "HSE06, relaxed": 5.6}, "range_in_decades": 4.6}, "250 °C": {"prefactor_THz": 4.2, "log10_of_the_rate_per_second": {"r²SCAN": 9.1, "HSE06": 7.7, "DD-PBE0": 7.6, "HISS": 5.8, "HSE06, relaxed": 7.5}, "range_in_decades": 3.3}, "400 °C": {"prefactor_THz": 3.9, "log10_of_the_rate_per_second": {"r²SCAN": 9.9, "HSE06": 8.8, "DD-PBE0": 8.7, "HISS": 7.3, "HSE06, relaxed": 8.6}, "range_in_decades": 2.6}}}, {"hop": "the vacancy moves", "saddles_on_the_way": 2, "film's_change": {"furthest_move": "O by 2.30 Å", "move_over_0.5_Å": "2 O and 1 Sn", "bonds_broken": "3 Sn–O", "bonds_made": "3 Sn–O"}, "saddle": {"its_unstable_mode_moves_most": "O", "moving_O's_metals": "Sn at 2.00 Å (5 O), Sn at 2.07 Å (6 O)", "atoms_within_3.5_Å_of_the_moving_O_xyz": "O 0.00 0.00 0.00; Sn 1.85 0.77 0.03; Sn -1.78 1.05 -0.18; O 0.29 -2.06 1.40; O -1.76 -0.17 -1.93; O 1.31 1.36 -1.83; O -2.24 -0.20 1.43; Sn 0.13 -0.12 -2.76; Sn -0.73 -0.77 2.55; O 1.53 1.72 1.77; O -0.60 2.88 0.17; Sn 0.01 -2.95 -0.41; O 2.75 -0.61 1.30; O -0.21 -2.16 -2.45; O -1.97 -2.74 -0.59; O 2.01 -2.80 -0.62", "imaginary_wavenumber_cm⁻¹": 139}, "end": {"metals_about_the_emptied_site": "Sn3"}, "end_over_the_start_eV": {"r²SCAN": 0.05, "HSE06": 0.21, "DD-PBE0": 0.23, "HISS": 0.43, "HSE06, relaxed": 0.2}, "barrier_eV": {"r²SCAN": 0.52, "HSE06": 0.74, "DD-PBE0": 0.76, "HISS": 1.06, "HSE06, relaxed": 0.73}, "barrier's_range_across_methods": {"eV": 0.54, "percent_of_their_mean": 71}, "zero-point_change_eV": -0.06, "rates": {"100 °C": {"prefactor_THz": 7.3, "log10_of_the_rate_per_second": {"r²SCAN": 5.9, "HSE06": 2.9, "DD-PBE0": 2.6, "HISS": -1.5, "HSE06, relaxed": 3.0}, "range_in_decades": 7.3}, "250 °C": {"prefactor_THz": 5.2, "log10_of_the_rate_per_second": {"r²SCAN": 7.7, "HSE06": 5.6, "DD-PBE0": 5.4, "HISS": 2.5, "HSE06, relaxed": 5.7}, "range_in_decades": 5.2}, "400 °C": {"prefactor_THz": 4.5, "log10_of_the_rate_per_second": {"r²SCAN": 8.8, "HSE06": 7.1, "DD-PBE0": 7.0, "HISS": 4.7, "HSE06, relaxed": 7.2}, "range_in_decades": 4.1}}}]}, {"charge": "0", "start": {"vacant_O_site_in_the_perfect_film,_which_isn't_the_chosen_one": {"its_metals_(and_how_many_O_each_has)": "Sn at 1.97 Å (5 O), Sn at 2.11 Å (6 O), Sn at 2.23 Å (5 O)", "Bader_charge_e": -1.28, "electron's_potential_energy_over_the_mean_at_O_eV": -0.35}, "trapped_electrons": {"of_the_highest_filled_level": "Sn with 3 O has 37% (and gains 1.03 e)"}}, "search": "21 relaxations at neighbouring places, 11 NEBs and 17 saddles", "ionising": "It can give electrons to the conduction band. In r²SCAN the lowest such way found has its top 0.99 eV over the start. That is only an upper bound, and has no rate, since the band lies well over its true edge at this k-point. That way is lower than any hop that was found at this charge, so in r²SCAN it would probably ionise first.", "hops": [{"hop": "the vacancy moves", "saddles_on_the_way": 2, "film's_change": {"furthest_move": "O by 1.61 Å", "move_over_0.5_Å": "8 O and 2 Sn", "bonds_broken": "3 Sn–O", "bonds_made": "2 Sn–O"}, "saddle": {"its_unstable_mode_moves_most": "O", "moving_O's_metals": "Sn at 2.10 Å (4 O), Sn at 2.11 Å (5 O), Sn at 2.32 Å (5 O)", "atoms_within_3.5_Å_of_the_moving_O_xyz": "O 0.00 0.00 0.00; Sn 0.30 -1.05 1.79; Sn 0.34 -0.74 -1.95; Sn 0.80 2.06 0.71; O 1.14 0.65 2.37; O -1.36 0.47 -2.34; Sn -2.79 -0.30 -1.12; O 2.02 -1.69 -1.68; O 1.84 -2.20 1.62; O -1.16 -1.16 3.04", "imaginary_wavenumber_cm⁻¹": 160}, "end": {"trapped_electrons": {"of_the_highest_filled_level": "Sn with 4 O has 24% (and gains 0.72 e)"}, "metals_about_the_emptied_site": "Sn3"}, "end_over_the_start_eV": {"r²SCAN": 1.07, "HSE06": 1.18, "DD-PBE0": 1.24, "HISS": 1.54, "HSE06, relaxed": 1.13}, "barrier_eV": {"r²SCAN": 1.27, "HSE06": 1.48, "DD-PBE0": 1.59, "HISS": 2.0, "HSE06, relaxed": 1.46}, "barrier's_range_across_methods": {"eV": 0.73, "percent_of_their_mean": 47}, "zero-point_change_eV": -0.07, "other_saddles_that_slow_it": [{"over_r²SCAN's_highest_eV": {"r²SCAN": -0.02, "HSE06": -0.17, "DD-PBE0": -0.23, "HISS": -0.37}, "imaginary_wavenumber_cm⁻¹": 129, "zero-point_change_eV": -0.05, "prefactor_THz": {"100 °C": 77.0, "250 °C": 64.0, "400 °C": 60.0}}], "rates": {"100 °C": {"prefactor_THz": 340.0, "log10_of_the_rate_per_second": {"DD-PBE0": -7.0}}, "250 °C": {"prefactor_THz": 260.0, "log10_of_the_rate_per_second": {"DD-PBE0": -0.9}}, "400 °C": {"prefactor_THz": 240.0, "log10_of_the_rate_per_second": {"DD-PBE0": 2.4}}}, "notes": ["At the saddle, in r²SCAN, HSE06, HISS and relaxed HSE06, the highest filled level lies over the conduction edge or within 0.3 eV of it, so in a larger cell the band may take its electrons.", "At the saddle, in HISS, two electrons are unpaired, though the structure was found without spin.", "At the end, in r²SCAN, the highest filled level lies over the conduction edge or within 0.3 eV of it, so in a larger cell the band may take its electrons.", "Its rates count the other saddle given too, while the barrier and the prefactor beside them are those of r²SCAN's highest alone. A height over it is from single points at both saddles, as the search left them, with spin tested only at a narrow gap."]}], "notes": ["The search went on past any minimum in which its electrons stayed on the same two metals, or in the same lone pair of a Sn, Sb or Ge, and counted that as its own site."]}], "note_on_the_runs": "A run of rough relaxations has up to four, with the time of all and the steps of the longest.", "run_times": ["rough r²SCAN relaxations of a search, in our DFT code, 28 runs (155 atoms): 105 to 2,090 s each on 4 vCPUs (AMD EPYC, AMD EPYC 9755, Intel Xeon).", "rough r²SCAN bands, with their saddles and descents, in our DFT code, 71 runs (155 atoms): 175 to 8,878 s each on 4 vCPUs (AMD EPYC, AMD EPYC 9755, Intel Xeon).", "r²SCAN saddle search and single point, in our DFT code, 5 runs (155 atoms): 369 to 915 s each on 8 vCPUs (AMD EPYC, Intel Xeon).", "single points in HSE06, DD-PBE0, HISS, with the search for lower states, in our DFT code, 8 runs (155 atoms): 35 to 266 s each on one H100.", "HSE06 saddle search and single point, in our DFT code, 4 runs (155 atoms): 26 to 36 s each on one H100.", "r²SCAN relaxation and single point, in our DFT code, 4 runs (155 atoms): 173 to 391 s each on 8 vCPUs (AMD EPYC, Intel Xeon).", "HSE06 relaxation and single point, in our DFT code, 4 runs (155 atoms): 19 to 24 s each on one H100.", "the whole cell's rough r²SCAN force constants, by finite differences, in our DFT code, 7 runs (155 atoms): 136 to 185 s each on one H100.", "single points in r²SCAN, HSE06, DD-PBE0, HISS, with the search for lower states, in our DFT code, 4 runs (155 atoms): 47 to 318 s each on one H100."]}